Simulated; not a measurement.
{"subject": "Diffusion of F along the Σ3 (112)[1-10] symmetric tilt boundary of W (bcc)", "series": ["Solutes and the host's own atoms diffusing along the Σ3 (112)[1-10] symmetric tilt boundary of W (bcc), in which the moving element changes", "Diffusion of F along grain boundaries of W (bcc), in which the boundary changes", "Diffusion of F along the Σ3 (112)[1-10] symmetric tilt boundary of metals, in which the host changes"], "method": "Plane-wave PAW r²SCAN, at a cutoff of 570 eV, with no spin–orbit coupling, zero-point energy, tunnelling or entropy. The periodic cell has 120 sites and one defect, 9.0 Å from its images. Its size is fixed, as are the atoms at its second boundary, 13.0 Å away. The perfect crystal's cell has 128 sites, and meshes that are about as dense. A learned potential proposed the defect's forms and the hops between them, some of several atoms at once, within about 4.5 Å of the boundary. An optimiser of ours then relaxed on r²SCAN's forces the forms that might be lowest, and the forms and saddles of the lowest routes, aiming at 0.03 eV/Å, on 6 k-points and with a Gaussian smearing of 0.25 eV. Those runs had no spin. Hops in which atoms pass from site to site in a ring round the cell were left out. Each relaxed hop was traced from end to end, in steps that move no atom by more than about 1 Å, so a short one may have no points but its ends and its top. No frequencies were calculated. Each energy is a single point on 30 k-points, with a search for lower electronic states, extrapolated from a smearing of 0.15 eV. There the program solves a few k-points and interpolates to the rest, and the search's trials take a coarser mesh. The other methods are such single points on r²SCAN's deciding structures, on 30 k-points, scaled to their own volume of W: PBEsol (510 eV, lengths × 0.9952) and RPBE (510 eV, lengths × 1.0091). Lengths, charges and moments are r²SCAN's. A route is a chain of hops that carries F on without end, at least partly along the named direction, and its migration barrier is its highest point over that defect's lowest form. A guest and its vacancy or extra atom travel together, within about half the cell's width, so routes on which they part are left out. Each activation energy counts from the lowest state in its own cell, so where the boundary binds the mover it can have a higher one than the crystal and still carry more. An activation energy adds the cost of forming that defect from the lowest state of F in the same cell, with the host's atoms taken from or given to the perfect crystal.", "known_errors": "In random cases without a gap, a second search, twice as hard and on another potential, changed the easiest direction's value by 0.03 eV on average (2% of the mean value), and by over 0.1 eV in 4 of 32, and the other direction's by 0.02 eV on average (1% of the mean value), and by over 0.1 eV in 3 of 32. In tests, mostly of metals' grain boundaries, a new search in a cell of about twice the area changed the easiest direction's value by 0.15 eV on average (8% of the mean value), and by over 0.1 eV in 7 of 12, and the other direction's by 0.13 eV on average (6% of the mean value), and by over 0.1 eV in 3 of 11. One ordered boundary or interface at 0 K isn't a real one, which is more disordered and has many routes.", "lab_check": "This sort missed its lab check, of activation energies in metals. Differences between guests in one metal were off by 0.41 eV, or 148% of their measured size. Differences between metals' self-diffusion were off by 0.50 eV, or 54% of their measured size. Most guests' measurements are of the triple product, which includes segregation, and were compared with the route's top over the guest in the perfect crystal. The median of three of our higher-energy boundaries stood for a polycrystal. Each was taken in its easiest direction, though a real polycrystal needs the harder ones too.", "clean_boundary": {"method": "r²SCAN", "crystal": "bcc", "sigma": 3, "disorientation_deg": 60.0, "energy_J_m2": 0.831, "excess_volume_A": 0.09, "work_of_separation_J_m2": 6.65, "roomiest_hole_radius_A": 1.97, "roomiest_hole_radius_in_the_bulk_A": 1.77, "repeat_in_coincidence_cells": 1, "found_by": "A search of 3,727 trials on interatomic potentials, ranked by the learned PET-MAD, varied the grains' slide, the boundary's number of atoms and its repeat, at the crystal's composition. r²SCAN relaxed the lowest candidates, and this is the lowest of those that ended soundly, or the simplest that ties with it."}, "in_the_perfect_crystal": [{"defect": "F on a site", "searched": {"PET-MAD": {"starts": 5, "forms": 2}, "r²SCAN": {"forms": 1}}, "forms": [{"form": "A", "F": {"neighbours_A": {"W": [2.19, 2.33, 2.34, 2.34, 2.35]}, "next_atom_beyond_those_A": 3.35, "Voronoi_volume_A3": 14.9, "from_the_nearest_W_site_A": 1.06, "Bader_charge_e": -0.79}, "over_the_lowest_form_eV": {"r²SCAN": 0.0}}], "lowest_form_over_the_lowest_state_of_F_here_eV": {"r²SCAN": 0.0, "PBEsol": 0.0, "RPBE": 0.0}}, {"defect": "F in place of W, with one W vacancy", "not_calculated": "The learned potential put this defect's forms, and any routes that it found, over 1 eV above another's."}, {"defect": "F as an interstitial", "searched": {"PET-MAD": {"starts": 22, "forms": 2, "paths": 70}, "r²SCAN": {"forms": 1, "paths": 5, "further_tops_looked_at": 5}}, "forms": [{"form": "A", "F": {"neighbours_A": {"W": [2.01, 2.01, 2.02, 2.02]}, "next_atom_beyond_those_A": 2.9, "Voronoi_volume_A3": 10.8, "Bader_charge_e": -0.84}, "over_the_lowest_form_eV": {"r²SCAN": 0.0}}], "lowest_form_over_the_lowest_state_of_F_here_eV": {"r²SCAN": 0.59, "PBEsol": 0.68, "RPBE": 0.81}, "main_hops": [{"hop": 1, "between_forms": ["A", "A"], "atoms_that_move_A": [["F", 1.12]], "F_at_the_top": {"neighbours_A": {"W": [1.97, 1.97, 2.04, 2.37, 2.37]}, "next_atom_beyond_those_A": 2.8, "Voronoi_volume_A3": 10.9, "Bader_charge_e": -0.85}, "top_over_its_two_ends_eV": {"r²SCAN": [0.37, 0.37]}, "top_over_the_lowest_form_eV": {"r²SCAN": 0.37}}], "lowest_route_in_any_direction": {"hops_in_a_repeat": 4, "repeat_A": 3.17, "highest_hop": 1, "migration_barrier_eV": {"r²SCAN": 0.37, "PBEsol": 0.36, "RPBE": 0.33}}}], "at_the_boundary": [{"defect": "F on a site", "searched": {"PET-MAD": {"starts": 20, "forms": 7}, "r²SCAN": {"forms": 1}}, "forms": [{"form": "A", "F": {"height_A": 0.68, "neighbours_A": {"W": [2.13, 2.23, 2.36, 2.45]}, "next_atom_beyond_those_A": 3.02, "Voronoi_volume_A3": 15.4, "from_the_nearest_W_site_A": 0.88, "Bader_charge_e": -0.79}, "over_the_lowest_form_eV": {"r²SCAN": 0.0}}], "lowest_form_over_the_lowest_state_of_F_here_eV": {"r²SCAN": 0.0, "PBEsol": 0.0, "RPBE": 0.0}}, {"defect": "F in place of W, with one W vacancy", "not_calculated": "The learned potential put this defect's forms, and any routes that it found, over 1 eV above another's."}, {"defect": "F as an interstitial", "searched": {"PET-MAD": {"starts": 62, "forms": 12, "paths": 199}, "r²SCAN": {"forms": 3, "paths": 7, "further_tops_looked_at": 7}}, "forms": [{"form": "A", "F": {"height_A": 0.0, "neighbours_A": {"W": [2.08, 2.08, 2.15, 2.19, 2.19]}, "next_atom_beyond_those_A": 2.71, "Voronoi_volume_A3": 10.8, "Bader_charge_e": -0.85}, "over_the_lowest_form_eV": {"r²SCAN": 0.0}}, {"form": "B", "F": {"height_A": 0.0, "neighbours_A": {"W": [2.02, 2.03, 2.03, 2.09]}, "next_atom_beyond_those_A": 2.98, "Voronoi_volume_A3": 11.5, "Bader_charge_e": -0.84}, "over_the_lowest_form_eV": {"r²SCAN": 0.17}}, {"form": "C", "F": {"height_A": 0.9, "neighbours_A": {"W": [2.01, 2.02, 2.06, 2.06]}, "next_atom_beyond_those_A": 2.9, "Voronoi_volume_A3": 11.2, "Bader_charge_e": -0.84}, "over_the_lowest_form_eV": {"r²SCAN": 0.73}}], "lowest_form_over_the_lowest_state_of_F_here_eV": {"r²SCAN": 0.21, "PBEsol": 0.27, "RPBE": 0.48}, "main_hops": [{"hop": 1, "between_forms": ["A", "A"], "atoms_that_move_A": [["F", 0.7]], "F_at_the_top": {"height_A": 0.0, "neighbours_A": {"W": [2.07, 2.08, 2.16, 2.17, 2.39, 2.41]}, "next_atom_beyond_those_A": 3.3, "Voronoi_volume_A3": 10.8, "Bader_charge_e": -0.86}, "top_over_its_two_ends_eV": {"r²SCAN": [0.06, 0.06]}, "top_over_the_lowest_form_eV": {"r²SCAN": 0.06}}, {"hop": 2, "between_forms": ["A", "B"], "atoms_that_move_A": [["F", 1.32]], "F_at_the_top": {"height_A": 0.0, "neighbours_A": {"W": [2.05, 2.05, 2.05, 2.46, 2.49, 2.49]}, "next_atom_beyond_those_A": 3.04, "Voronoi_volume_A3": 11.1, "Bader_charge_e": -0.84}, "top_over_its_two_ends_eV": {"r²SCAN": [0.77, 0.6]}, "top_over_the_lowest_form_eV": {"r²SCAN": 0.77}}, {"hop": 3, "between_forms": ["B", "C"], "atoms_that_move_A": [["F", 1.06]], "F_at_the_top": {"height_A": 0.6, "neighbours_A": {"W": [1.99, 2.01, 2.04, 2.31, 2.53]}, "next_atom_beyond_those_A": 2.87, "Voronoi_volume_A3": 11.5, "Bader_charge_e": -0.84}, "top_over_its_two_ends_eV": {"r²SCAN": [0.68, 0.11]}, "top_over_the_lowest_form_eV": {"r²SCAN": 0.84}}, {"hop": 4, "between_forms": ["B", "A"], "atoms_that_move_A": [["F", 2.2]], "F_at_the_top": {"height_A": 0.0, "neighbours_A": {"W": [1.96, 1.97, 1.97]}, "next_atom_beyond_those_A": 2.75, "Voronoi_volume_A3": 12.5, "Bader_charge_e": -0.83}, "top_over_its_two_ends_eV": {"r²SCAN": [0.79, 0.96]}, "top_over_the_lowest_form_eV": {"r²SCAN": 0.96}}, {"hop": 5, "between_forms": ["C", "C"], "atoms_that_move_A": [["F", 1.15]], "F_at_the_top": {"height_A": 0.99, "neighbours_A": {"W": [2.0, 2.02, 2.03, 2.37, 2.37]}, "next_atom_beyond_those_A": 2.81, "Voronoi_volume_A3": 11.2, "Bader_charge_e": -0.85}, "top_over_its_two_ends_eV": {"r²SCAN": [0.33, 0.33]}, "top_over_the_lowest_form_eV": {"r²SCAN": 1.06}}], "lowest_route_along_[1-10]": {"hops_in_a_repeat": 5, "repeat_A": {"[1-10]": 4.48, "[11-1]": 2.74}, "highest_hop": 5, "migration_barrier_eV": {"r²SCAN": 1.06, "PBEsol": 1.03, "RPBE": 0.95}}, "lowest_route_along_[11-1]": {"hops_in_a_repeat": 3, "repeat_A": {"[1-10]": 0.0, "[11-1]": 2.74}, "highest_hop": 4, "migration_barrier_eV": {"r²SCAN": 0.96, "PBEsol": 0.94, "RPBE": 0.78}}}], "result": {"in the perfect crystal": {"carried_in_r²SCAN_by": "F as an interstitial", "activation_energy_eV": {"r²SCAN": 0.96, "PBEsol": 1.04, "RPBE": 1.14}}, "along [1-10]": {"carried_in_r²SCAN_by": "F as an interstitial", "activation_energy_eV": {"r²SCAN": 1.28, "PBEsol": 1.3, "RPBE": 1.44}}, "along [11-1]": {"carried_in_r²SCAN_by": "F as an interstitial", "activation_energy_eV": {"r²SCAN": 1.17, "PBEsol": 1.22, "RPBE": 1.27}}, "segregation_energy_eV_negative_if_bound": {"r²SCAN": -1.15, "PBEsol": -1.01, "RPBE": -1.04}, "easiest_top_over_the_lowest_state_in_the_perfect_crystal_eV": {"r²SCAN": 0.02, "PBEsol": 0.21, "RPBE": 0.23}, "easiest_direction_less_the_perfect_crystal_eV": {"r²SCAN": 0.22, "PBEsol": 0.18, "RPBE": 0.13}, "agreement": "The methods agree on the sign. In r²SCAN, PBEsol and RPBE the activation energy is higher along the boundary. They span 0.09 eV, or 41% of the largest.", "with_the_segregation_energy_counted": {"about": "That difference plus the segregation energy is the change in the activation energy of the flux of F, while it's dilute and in equilibrium with the perfect crystal. A strongly bound one soon fills its sites, and then gains less.", "easiest_direction_less_the_perfect_crystal_eV": {"r²SCAN": -0.93, "PBEsol": -0.84, "RPBE": -0.91}, "agreement": "The methods agree on the sign. In r²SCAN, PBEsol and RPBE that flux has a lower activation energy along the boundary. They span 0.09 eV, or 10% of the largest."}, "log10_rates": {"about": "The common logarithm of (kT/h) exp(−E/kT), per second, with that activation energy as E. The prefactor is assumed, and entropies and correlation are left out, so it may be off by a few powers of ten.", "at_100_C": {"easiest direction": {"r²SCAN": -2.9, "PBEsol": -3.6, "RPBE": -4.3, "spread": 1.4}, "perfect crystal": {"r²SCAN": -0.1, "PBEsol": -1.2, "RPBE": -2.5, "spread": 2.4}}, "at_400_C": {"easiest direction": {"r²SCAN": 4.4, "PBEsol": 4.0, "RPBE": 3.6, "spread": 0.8}, "perfect crystal": {"r²SCAN": 6.0, "PBEsol": 5.4, "RPBE": 4.6, "spread": 1.4}}}}, "structures": {"of": "F as an interstitial, at the boundary, relaxed in r²SCAN", "cell_A": [[8.9633, 0.0, 0.0], [4.4816, 8.2333, 0.0], [0.0, 0.0, 26.0521]], "boundary_at_z_A": 13.03, "symbols": "W W W W W W W W W W W W W W W W W W W W W W W W W W W W W W W W W W W W W W W W W W W W W W W W W W W W W W W W W W W W W W W W W W W W W W W W W W W W W W W W W W W W W W W W W W W W W W W W W W W W W W W W W W W W W W W W W W W W W W W W F", "lowest_form_A": [[0.0, 0.48, 0.0], [2.24, 2.29, 1.37], [2.24, 2.29, 24.68], [4.48, 0.48, 0.0], [6.72, 2.29, 1.37], [6.72, 2.29, 24.68], [4.48, 3.22, 0.0], [6.72, 5.03, 1.37], [6.72, 5.03, 24.68], [4.48, 5.97, 0.0], [6.72, 7.78, 1.37], [6.72, 7.78, 24.68], [8.96, 3.22, 0.0], [11.2, 5.03, 1.37], [11.2, 5.03, 24.68], [8.96, 5.97, 0.0], [11.2, 7.78, 1.37], [11.2, 7.78, 24.68], [0.0, 1.38, 2.63], [2.24, 0.45, 3.92], [0.0, 2.28, 5.2], [2.24, 1.37, 6.5], [0.0, 0.46, 7.79], [2.24, 2.29, 9.09], [-0.0, 1.36, 10.38], [2.27, 0.32, 11.58], [-0.22, 2.28, 13.03], [2.27, 0.32, 14.48], [-0.0, 1.36, 15.67], [2.24, 2.29, 16.96], [0.0, 0.46, 18.26], [2.24, 1.37, 19.55], [-0.0, 2.28, 20.85], [2.24, 0.45, 22.13], [-0.0, 1.38, 23.43], [4.48, 1.38, 2.63], [6.72, 0.45, 3.92], [4.48, 2.28, 5.2], [6.72, 1.37, 6.5], [4.48, 0.46, 7.8], [6.72, 2.29, 9.08], [4.48, 1.36, 10.38], [6.71, 0.46, 11.64], [4.57, 2.3, 13.03], [6.71, 0.46, 14.42], [4.48, 1.37, 15.67], [6.72, 2.29, 16.98], [4.48, 0.46, 18.26], [6.72, 1.37, 19.55], [4.48, 2.28, 20.85], [6.72, 0.45, 22.13], [4.48, 1.38, 23.42], [4.48, 4.12, 2.63], [6.72, 3.2, 3.92], [4.48, 5.03, 5.21], [6.72, 4.11, 6.5], [4.48, 3.2, 7.79], [6.73, 5.03, 9.07], [4.48, 4.12, 10.36], [6.7, 3.2, 11.64], [4.49, 5.01, 13.03], [6.7, 3.21, 14.41], [4.48, 4.12, 15.69], [6.73, 5.04, 16.98], [4.48, 3.2, 18.26], [6.72, 4.12, 19.56], [4.48, 5.03, 20.85], [6.72, 3.2, 22.13], [4.48, 4.12, 23.43], [4.48, 6.87, 2.63], [6.72, 5.94, 3.92], [4.48, 7.77, 5.21], [6.72, 6.86, 6.49], [4.49, 5.95, 7.79], [6.72, 7.77, 9.07], [4.47, 6.85, 10.38], [6.73, 5.93, 11.65], [4.44, 7.72, 13.02], [6.72, 5.93, 14.4], [4.47, 6.85, 15.68], [6.72, 7.77, 16.98], [4.49, 5.95, 18.26], [6.72, 6.86, 19.56], [4.48, 7.77, 20.85], [6.72, 5.94, 22.13], [4.48, 6.87, 23.43], [8.96, 4.12, 2.63], [11.2, 3.19, 3.92], [8.96, 5.03, 5.21], [11.2, 4.11, 6.5], [8.97, 3.2, 7.79], [11.2, 5.05, 9.05], [8.96, 4.11, 10.38], [11.23, 3.33, 11.54], [8.96, 5.02, 13.03], [11.23, 3.33, 14.5], [8.96, 4.12, 15.68], [11.21, 5.05, 17.0], [8.96, 3.2, 18.26], [11.2, 4.12, 19.55], [8.96, 5.03, 20.85], [11.2, 3.19, 22.13], [8.96, 4.12, 23.43], [8.96, 6.87, 2.63], [11.2, 5.94, 3.92], [8.96, 7.77, 5.2], [11.2, 6.86, 6.5], [8.96, 5.95, 7.79], [11.21, 7.78, 9.08], [8.98, 6.84, 10.37], [11.21, 5.96, 11.64], [8.99, 7.76, 13.03], [11.21, 5.96, 14.41], [8.98, 6.85, 15.68], [11.2, 7.78, 16.97], [8.96, 5.95, 18.26], [11.2, 6.86, 19.56], [8.96, 7.77, 20.85], [11.2, 5.94, 22.13], [8.96, 6.87, 23.42], [1.89, 1.91, 13.02]], "top_of_the_easiest_route_A": [[0.0, 0.48, 0.0], [2.24, 2.29, 1.37], [2.24, 2.29, 24.68], [4.48, 0.48, 0.0], [6.72, 2.29, 1.37], [6.72, 2.29, 24.68], [4.48, 3.22, 0.0], [6.72, 5.03, 1.37], [6.72, 5.03, 24.68], [4.48, 5.97, 0.0], [6.72, 7.78, 1.37], [6.72, 7.78, 24.68], [8.96, 3.22, 0.0], [11.2, 5.03, 1.37], [11.2, 5.03, 24.68], [8.96, 5.97, 0.0], [11.2, 7.78, 1.37], [11.2, 7.78, 24.68], [0.0, 1.38, 2.62], [2.24, 0.45, 3.91], [-0.0, 2.28, 5.2], [2.24, 1.37, 6.48], [-0.0, 0.46, 7.78], [2.24, 2.31, 9.03], [-0.02, 1.36, 10.36], [2.36, 0.53, 11.38], [-0.08, 2.32, 13.02], [2.36, 0.53, 14.67], [-0.02, 1.36, 15.69], [2.24, 2.31, 17.02], [-0.0, 0.46, 18.27], [2.24, 1.37, 19.57], [-0.0, 2.28, 20.85], [2.24, 0.45, 22.14], [0.0, 1.38, 23.43], [4.48, 1.38, 2.62], [6.72, 0.45, 3.92], [4.48, 2.28, 5.2], [6.72, 1.37, 6.49], [4.49, 0.46, 7.76], [6.73, 2.3, 9.06], [4.51, 1.39, 10.32], [6.66, 0.48, 11.61], [4.46, 2.24, 13.02], [6.66, 0.48, 14.44], [4.51, 1.39, 15.73], [6.73, 2.3, 16.99], [4.49, 0.46, 18.29], [6.72, 1.37, 19.57], [4.48, 2.28, 20.86], [6.72, 0.45, 22.14], [4.48, 1.38, 23.43], [4.48, 4.12, 2.62], [6.72, 3.2, 3.92], [4.48, 5.03, 5.2], [6.72, 4.12, 6.49], [4.49, 3.2, 7.78], [6.72, 5.03, 9.07], [4.47, 4.11, 10.37], [6.7, 3.22, 11.64], [4.47, 4.96, 13.03], [6.7, 3.22, 14.41], [4.46, 4.11, 15.68], [6.72, 5.03, 16.98], [4.49, 3.21, 18.27], [6.72, 4.12, 19.56], [4.48, 5.03, 20.86], [6.72, 3.2, 22.14], [4.48, 4.12, 23.43], [4.48, 6.87, 2.62], [6.72, 5.94, 3.92], [4.48, 7.77, 5.2], [6.72, 6.85, 6.47], [4.48, 5.94, 7.78], [6.73, 7.77, 9.03], [4.47, 6.85, 10.37], [6.72, 5.91, 11.62], [4.03, 7.64, 13.03], [6.72, 5.92, 14.43], [4.47, 6.86, 15.68], [6.73, 7.77, 17.02], [4.48, 5.94, 18.27], [6.72, 6.85, 19.58], [4.48, 7.77, 20.86], [6.72, 5.94, 22.14], [4.48, 6.87, 23.43], [8.96, 4.12, 2.62], [11.2, 3.19, 3.91], [8.96, 5.02, 5.2], [11.2, 4.12, 6.48], [8.96, 3.2, 7.78], [11.2, 5.03, 9.06], [8.96, 4.1, 10.36], [11.18, 3.2, 11.64], [8.96, 4.99, 13.03], [11.18, 3.2, 14.41], [8.96, 4.1, 15.69], [11.2, 5.03, 16.99], [8.96, 3.2, 18.27], [11.2, 4.12, 19.57], [8.96, 5.03, 20.86], [11.2, 3.19, 22.14], [8.96, 4.12, 23.43], [8.96, 6.87, 2.62], [11.2, 5.94, 3.92], [8.96, 7.77, 5.19], [11.21, 6.86, 6.49], [8.96, 5.94, 7.78], [11.2, 7.77, 9.06], [8.97, 6.84, 10.36], [11.16, 5.91, 11.62], [8.98, 7.73, 13.03], [11.16, 5.91, 14.44], [8.97, 6.84, 15.69], [11.2, 7.77, 16.99], [8.96, 5.94, 18.27], [11.21, 6.86, 19.56], [8.96, 7.77, 20.86], [11.2, 5.94, 22.14], [8.96, 6.87, 23.43], [1.42, 0.02, 13.02]]}, "run_times": ["search for forms and paths on the learned potential PET-MAD, 22 runs (120 to 129 atoms): 2 to 936 s each on 8 vCPUs (AMD EPYC, Intel Xeon).", "search for forms and paths on the learned potential PET-MAD, 2 runs (119 to 121 atoms): 1,151 to 1,739 s each on 16 vCPUs (AMD EPYC).", "r²SCAN relaxations of forms, paths and saddles in the DFT code, 22 runs (120 to 129 atoms): 85 to 1,357 s each on 16 vCPUs (AMD EPYC, Intel Xeon).", "r²SCAN single point, with a search for lower electronic states, in the DFT code, 10 runs (120 to 129 atoms): 44 to 62 s each on one H100.", "PBEsol stresses of the perfect crystal, for its lattice, in the DFT code (1 atoms): 4 s on 16 vCPUs (AMD EPYC).", "PBEsol single point, with a search for lower electronic states, in the DFT code, 6 runs (120 to 129 atoms): 17 to 50 s each on one H100.", "RPBE stresses of the perfect crystal, for its lattice, in the DFT code (1 atoms): 5 s on 16 vCPUs (AMD EPYC).", "RPBE single point, with a search for lower electronic states, in the DFT code, 5 runs (120 to 121 atoms): 27 to 42 s each on one H100.", "r²SCAN single point, with a search for lower electronic states, in the DFT code, 2 runs (120 to 128 atoms): 372 to 1,116 s each on 16 vCPUs (AMD EPYC).", "r²SCAN single point, with a search for lower electronic states, in the DFT code, 2 runs (128 to 129 atoms): 40 to 42 s each on one H200.", "PBEsol single point, with a search for lower electronic states, in the DFT code, 2 runs (128 to 129 atoms): 18 to 19 s each on one H200.", "RPBE single point, with a search for lower electronic states, in the DFT code, 3 runs (128 to 129 atoms): 16 to 21 s each on one H200.", "r²SCAN relaxations of forms, paths and saddles in the DFT code, 5 runs (129 atoms): 147 to 1,610 s each on 8 vCPUs (AMD EPYC).", "r²SCAN relaxations of forms, paths and saddles in the DFT code, in which at least one calculation stopped for want of memory: 202 s on 8 vCPUs (AMD EPYC).", "PBEsol single point, with a search for lower electronic states, in the DFT code (128 atoms): 125 s on 16 vCPUs (AMD EPYC).", "RPBE single point, with a search for lower electronic states, in the DFT code (128 atoms): 130 s on 16 vCPUs (AMD EPYC)."]}